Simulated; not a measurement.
{"material": "P4₂/mnm MoO₂(100) on Imma SiB₃(010)", "family": "metals on semiconductors and insulators", "design": {"substrate": "SiB3", "film": "MoO2 P4_2/mnm", "fit": 1}, "method": "One abrupt interface between two stoichiometric slabs in vacuum, at 0 K, with the film strained to the substrate. Indices are on the axes of each space group's standard setting. Each crystal was relaxed beforehand in r²SCAN+rVV10 in VASP. The learned potential PET-MAD ranked its faces and endings, and with D3 chose the arrangement, and but for magnetic metals and some other magnets set the film's thinning and inner displacements and each slab's far face, which DFT holds as they are. r²SCAN+rVV10 in our DFT code (PAW, 480 eV, dipole correction) relaxed up to 6 Å on each side of the interface, and the same atoms of each slab alone, for up to three pairs of endings. The values are those of the pair with the highest work of separation less the cost of its two cuts, which is the potential's less what the bare slabs gain in DFT. Band edges are those of the unstrained bulk crystals in HSE06, plus any spin–orbit shift from r²SCAN in VASP, lined up by the atoms' potentials in each slab's middle, and followed to the interface along any field there.", "check_against_measurements": {"summary": "The barriers were compared with published measurements on 249 pairs, whatever face was measured and with a pair's two barriers related by its measured gap, and were 0.45 eV off for electrons and 0.53 for holes (root mean square), with the largest misses on wide gaps. Their differences between two substrates under one metal beat predicting none, though for electrons only narrowly without the gaps of over 5 eV, but those between two metals on one substrate didn't: they were 0.44 eV off against 0.38, though 70% of those measured at 0.2 eV or more had the right sign. The works were compared with those of 62 pairs, mostly from liquid drops on ceramics or glass and then raised by 28% (the median by which the solid metals' calculated surface energies exceed their liquids' measured surface tensions), and were 0.76 J/m² too high on average, most of all on nitrides, SiC and diamond, and their differences were worse than predicting none (1.04 against 0.54 J/m²). The dipole is unchecked. Where two metals' barriers were calculated to differ by 0.65 eV or more, the measured difference was typically a third of that, so a ranking of metals is the calculation's, and may not hold in real contacts. The 25 electron barriers that were calculated at 0.6 eV or less, with 1.5 eV or more for holes, were 0.5 eV too low on average. About a fifth of the library was added after this comparison: most of its magnets, ordered alloys and semimetals, every crystal of over 24 atoms, and those with Pr, Nd or a noble gas. Eleven electron barriers with those metals, seven of them Cr's, were then 0.77 eV off, or 0.43 without Cr on BN, which was 2.2 eV too low. Three more were stopped unfinished.", "properties": {"electron barrier": {"bar": "missed, with an error in a change of substrate of 0.63 eV, against a bar of 0.40 and 1.31 for predicting no change", "least_change_taken_as_resolved": "0.65 eV"}, "hole barrier": {"bar": "missed, with an error in a change of substrate of 0.80 eV, against a bar of 0.40 and 1.71 for predicting no change", "least_change_taken_as_resolved": "0.8 eV"}}, "failed": {"a barrier's change between two metals on one substrate": "an error of 0.44 eV, against a bar of 0.40 and 0.38 for predicting no change", "work of separation": "an error in a change of 1.04 J/m², against a bar of 0.45 and 0.54 for predicting no change"}}, "warnings": ["Only those faces of SiB₃ that have small cells were tried, so it may have one of lower energy.", "Nothing tests whether the two crystals would react, or whether this interface could be grown. Other faces, endings or oxygen contents can give very different values."], "caution": "Some of these results are doubtful; see the notes after them.", "substrate": {"formula": "SiB3", "space_group": "Imma", "lattice_lengths_A": [8.352, 12.542, 6.2], "face": "(010)", "cells_in_the_ending": 1, "outer_planes_before_relaxing": "Si₂, Si₂ at 1.2 Å, B₄ at 1.7 Å, B₄ at 2.2 Å", "hse06_gap_eV": 2.19, "r2scan_rvv10_gap_without_spin_orbit_coupling_eV": 1.53, "spin_orbit_coupling_included": false, "bare_ionisation_energy_eV": 6.72, "bare_electron_affinity_eV": 4.53}, "film": {"formula": "MoO2", "space_group": "P4_2/mnm", "lattice_lengths_A": [4.912, 4.912, 2.706], "face": "(100)", "cells_in_the_ending": 1, "outer_planes_before_relaxing": "O, Mo at 1.1 Å, O at 2.1 Å, O at 2.5 Å", "note": "The lattice lengths are the unstrained crystal's, and the bare levels the strained film's.", "bare_work_function_eV": 6.34}, "fit": "8 cells of MoO₂(100) on 2 of SiB₃(010), with [02-1] along [101], in 103.6 Å² and 376 atoms; the film is strained by +2.1% and −4.6% in the plane and +0.3% along its normal", "values": {"electron_barrier_eV": 1.04, "hole_barrier_eV": 1.15, "work_of_separation_J_per_m2": 2.39, "shortest_distance_across_A": 1.48, "interface_dipole_eV": 0.77}, "standard_errors": {"electron_barrier_eV": 0.05, "hole_barrier_eV": 0.05, "interface_dipole_eV": 0.05}, "definitions": {"electron_barrier_eV": "The substrate's conduction edge less the Fermi level.", "hole_barrier_eV": "The Fermi level less the substrate's valence edge.", "work_of_separation_J_per_m2": "The energy to part the interface into two relaxed slabs, with the film still strained.", "shortest_distance_across_A": "The shortest distance between an atom of the substrate and one of the film.", "interface_dipole_eV": "How far joining raises the film's levels against the substrate's, from where a common vacuum level puts them.", "standard_errors": "Rough allowances for tied endings, a field in a slab, charge in r²SCAN's bands or a semimetal's gap on the k-mesh. They aren't statistical, and leave out the method's own error."}, "search": ["the learned potential PET-MAD, with D3's dispersion, relaxed 32 placings, and has a work of separation of 2.21 J/m² for this one", "SiB₃ ends, before relaxing and in one cell of its face, in Si₂, Si₂ at 1.2 Å, B₄ at 1.7 Å, B₄ at 2.2 Å", "MoO₂ ends, before relaxing and in one cell of its face, in O, Mo at 1.1 Å, O at 2.1 Å, O at 2.5 Å"], "other_endings": [], "bonding": "shortest distance across 1.48 Å (O–B, the film's atom first); contacts within 1.17 times their covalent radii and 0.7 Å of both atoms' shortest: O–B 2.9 per nm² at 1.48–1.57 Å, O–Si 8.7 per nm² at 1.69–1.87 Å, Mo–Si 3.9 per nm² at 2.33–2.45 Å", "structure": {"cell_A": [[6.2, 8.352, 0.0], [-6.2, 8.352, 0.0], [0.0, 0.0, 51.2]], "symbols": "Si Si Si Si B B B B B B B B B B B B B B B B B B B B B B B B Si Si Si Si Si Si Si Si B B B B B B B B B B B B B B B B B B B B B B B B Si Si Si Si Si Si Si Si B B B B B B B B B B B B B B B B B B B B B B B B Si Si Si Si Si Si Si Si B B B B B B B B B B B B B B B B B B B B B B B B Si Si Si Si Si Si Si Si B B B B B B B B B B B B B B B B B B B B B B B B Si Si Si Si Si Si Si Si B B B B B B B B B B B B B B B B B B B B B B B B Si Si Si Si Si Si Si Si B B B B B B B B B B B B B B B B B B B B B B B B Si Si Si Si Si Si Si Si B B B B B B B B B B B B B B B B B B B B B B B B Si Si Si Si O Mo O O Mo O O Mo O O Mo O O Mo O O Mo O O Mo O O Mo O O Mo O O Mo O O Mo O O Mo O O Mo O O Mo O O Mo O O Mo O O Mo O O Mo O O Mo O O Mo O O Mo O O Mo O O Mo O O Mo O O Mo O O Mo O O Mo O O Mo O O Mo O O Mo O O Mo O O Mo O O Mo O O Mo O O Mo O O Mo O O Mo O O Mo O O Mo O O Mo O", "substrate_atoms": 256, "positions_from_the_learned_potential_A": [[-2.47, 10.57, 7.05], [-0.18, 10.54, 6.65], [-3.12, 12.5, 8.0], [-0.0, 0.41, 8.04], [-0.04, 11.57, 8.53], [3.13, 7.54, 8.67], [-0.05, 13.3, 8.7], [-3.06, 9.28, 8.54], [1.4, 4.17, 9.01], [-4.5, 8.38, 9.01], [-1.46, 12.52, 9.11], [-1.66, 8.35, 9.11], [0.97, 2.71, 9.95], [2.12, 6.89, 9.91], [0.94, 5.65, 9.92], [-4.06, 9.82, 9.95], [-0.96, 14.0, 9.99], [-2.13, 9.81, 10.02], [-0.97, 11.06, 10.03], [4.06, 6.88, 9.98], [1.43, 4.19, 10.83], [-4.54, 8.35, 10.82], [-1.39, 12.54, 10.92], [-1.72, 8.33, 10.91], [0.03, 5.11, 11.38], [-3.13, 9.25, 11.38], [0.03, 3.27, 11.38], [3.06, 7.42, 11.37], [-3.08, 12.53, 11.91], [-0.02, 8.35, 11.91], [0.39, 6.11, 13.09], [2.71, 6.42, 13.09], [0.39, 2.24, 13.09], [-3.49, 10.29, 13.09], [-0.02, 8.35, 14.29], [-3.08, 12.53, 14.29], [3.08, 7.43, 14.81], [0.02, 3.25, 14.81], [-3.12, 9.28, 14.81], [0.02, 5.1, 14.81], [-1.71, 8.35, 15.29], [-1.39, 12.53, 15.29], [-4.52, 8.35, 15.36], [1.42, 4.18, 15.36], [4.06, 6.89, 16.21], [-0.96, 11.07, 16.21], [-2.14, 9.82, 16.21], [-0.96, 13.99, 16.21], [-4.06, 9.82, 16.25], [0.96, 5.64, 16.25], [2.14, 6.89, 16.25], [0.96, 2.71, 16.25], [-1.68, 8.35, 17.1], [-1.42, 12.53, 17.1], [-4.49, 8.35, 17.16], [1.39, 4.18, 17.16], [-3.08, 9.28, 17.64], [-0.02, 13.45, 17.64], [3.12, 7.43, 17.64], [-0.02, 11.6, 17.64], [-6.18, 8.35, 18.17], [3.08, 4.18, 18.17], [-2.71, 10.29, 19.36], [-0.39, 10.59, 19.36], [3.49, 6.42, 19.36], [-0.39, 14.46, 19.36], [3.08, 4.18, 20.56], [-6.18, 8.35, 20.56], [-0.02, 11.6, 21.08], [3.12, 7.43, 21.08], [-0.02, 13.45, 21.08], [-3.08, 9.28, 21.08], [1.39, 4.18, 21.56], [-4.49, 8.35, 21.56], [-1.42, 12.53, 21.63], [-1.68, 8.35, 21.63], [0.96, 2.71, 22.48], [2.14, 6.89, 22.48], [0.96, 5.64, 22.48], [-4.06, 9.82, 22.48], [-0.96, 13.99, 22.52], [-2.14, 9.82, 22.52], [-0.96, 11.07, 22.52], [4.06, 6.89, 22.52], [1.42, 4.18, 23.37], [-4.52, 8.35, 23.37], [-1.39, 12.53, 23.43], [-1.71, 8.35, 23.43], [0.02, 5.1, 23.91], [-3.12, 9.28, 23.91], [0.02, 3.25, 23.91], [3.08, 7.43, 23.91], [-3.08, 12.53, 24.44], [-0.02, 8.35, 24.44], [0.39, 6.11, 25.63], [2.71, 6.42, 25.63], [0.39, 2.24, 25.63], [-3.49, 10.29, 25.63], [-0.05, 8.34, 26.84], [-3.05, 12.53, 26.82], [3.06, 7.42, 27.37], [0.04, 3.27, 27.27], [-3.11, 9.26, 27.4], [0.02, 5.09, 27.34], [-1.72, 8.33, 27.89], [-1.38, 12.55, 27.88], [-4.53, 8.36, 27.99], [1.44, 4.16, 27.82], [4.09, 6.97, 28.81], [-0.94, 11.06, 28.76], [-2.13, 9.81, 28.81], [-0.94, 14.02, 28.79], [-4.01, 9.8, 28.83], [0.98, 5.57, 28.79], [2.12, 6.94, 28.84], [1.01, 2.66, 28.65], [4.52, 8.53, 29.6], [-1.35, 12.52, 29.67], [-4.54, 8.39, 29.82], [1.46, 4.04, 29.59], [-3.06, 9.2, 30.36], [0.07, 13.42, 30.13], [3.12, 7.66, 30.17], [0.07, 11.61, 30.16], [-0.04, 8.29, 30.72], [3.13, 4.38, 30.63], [3.26, 6.51, 31.73], [0.21, 14.46, 31.77], [3.73, 10.57, 7.05], [-0.18, 2.19, 6.65], [3.08, 12.5, 8.0], [-0.0, 8.76, 8.04], [-0.04, 3.22, 8.53], [-3.07, 7.54, 8.67], [-0.05, 4.95, 8.7], [3.14, 9.28, 8.54], [1.4, 12.52, 9.01], [1.7, 8.38, 9.01], [-1.46, 4.17, 9.11], [4.54, 8.35, 9.11], [0.97, 11.06, 9.95], [-4.08, 6.89, 9.91], [0.94, 14.0, 9.92], [2.14, 9.82, 9.95], [-0.96, 5.65, 9.99], [4.07, 9.81, 10.02], [-0.97, 2.71, 10.03], [-2.14, 6.88, 9.98], [1.43, 12.54, 10.83], [1.66, 8.35, 10.82], [-1.39, 4.18, 10.92], [4.48, 8.33, 10.91], [0.03, 13.46, 11.38], [3.07, 9.25, 11.38], [0.03, 11.63, 11.38], [-3.14, 7.42, 11.37], [-3.08, 4.18, 11.91], [6.18, 8.35, 11.91], [0.39, 14.46, 13.09], [-3.49, 6.42, 13.09], [0.39, 10.59, 13.09], [2.71, 10.29, 13.09], [6.18, 8.35, 14.29], [-3.08, 4.18, 14.29], [-3.12, 7.43, 14.81], [0.02, 11.6, 14.81], [3.08, 9.28, 14.81], [0.02, 13.45, 14.81], [4.49, 8.35, 15.29], [-1.39, 4.18, 15.29], [1.68, 8.35, 15.36], [1.42, 12.53, 15.36], [-2.14, 6.89, 16.21], [-0.96, 2.71, 16.21], [4.06, 9.82, 16.21], [-0.96, 5.64, 16.21], [2.14, 9.82, 16.25], [0.96, 13.99, 16.25], [-4.06, 6.89, 16.25], [0.96, 11.07, 16.25], [4.52, 8.35, 17.1], [-1.42, 4.18, 17.1], [1.71, 8.35, 17.16], [1.39, 12.53, 17.16], [3.12, 9.28, 17.64], [-0.02, 5.1, 17.64], [-3.08, 7.43, 17.64], [-0.02, 3.25, 17.64], [0.02, 8.35, 18.17], [3.08, 12.53, 18.17], [3.49, 10.29, 19.36], [-0.39, 2.24, 19.36], [-2.71, 6.42, 19.36], [-0.39, 6.11, 19.36], [3.08, 12.53, 20.56], [0.02, 8.35, 20.56], [-0.02, 3.25, 21.08], [-3.08, 7.43, 21.08], [-0.02, 5.1, 21.08], [3.12, 9.28, 21.08], [1.39, 12.53, 21.56], [1.71, 8.35, 21.56], [-1.42, 4.18, 21.63], [4.52, 8.35, 21.63], [0.96, 11.07, 22.48], [-4.06, 6.89, 22.48], [0.96, 13.99, 22.48], [2.14, 9.82, 22.48], [-0.96, 5.64, 22.52], [4.06, 9.82, 22.52], [-0.96, 2.71, 22.52], [-2.14, 6.89, 22.52], [1.42, 12.53, 23.37], [1.68, 8.35, 23.37], [-1.39, 4.18, 23.43], [4.49, 8.35, 23.43], [0.02, 13.45, 23.91], [3.08, 9.28, 23.91], [0.02, 11.6, 23.91], [-3.12, 7.43, 23.91], [-3.08, 4.18, 24.44], [6.18, 8.35, 24.44], [0.39, 14.46, 25.63], [-3.49, 6.42, 25.63], [0.39, 10.59, 25.63], [2.71, 10.29, 25.63], [6.19, 8.35, 26.85], [-3.08, 4.18, 26.81], [-3.14, 7.42, 27.39], [0.0, 11.63, 27.34], [3.04, 9.24, 27.3], [0.01, 13.48, 27.35], [4.46, 8.37, 27.81], [-1.37, 4.15, 27.78], [1.65, 8.36, 27.89], [1.42, 12.55, 27.85], [-2.14, 6.85, 28.79], [-0.94, 2.66, 28.58], [4.01, 9.86, 28.61], [-0.98, 5.53, 28.77], [2.11, 9.86, 28.68], [1.0, 13.99, 28.76], [-4.09, 6.9, 28.84], [0.96, 11.09, 28.71], [-1.69, 8.34, 29.66], [-1.4, 3.98, 29.59], [1.68, 8.48, 29.69], [1.48, 12.51, 29.61], [3.08, 9.46, 30.1], [0.02, 4.76, 30.1], [-3.08, 7.39, 30.21], [0.02, 2.98, 30.06], [-0.13, 0.9, 30.7], [3.14, 12.24, 30.74], [-2.8, 6.17, 31.79], [0.17, 6.1, 31.38], [4.01, 8.48, 44.55], [3.35, 9.6, 43.17], [1.18, 6.14, 42.27], [2.27, 8.71, 41.96], [2.21, 7.03, 40.74], [0.57, 7.41, 39.69], [3.3, 7.92, 39.45], [3.37, 9.62, 38.31], [1.15, 6.09, 37.21], [2.27, 8.68, 36.88], [2.29, 6.9, 35.86], [0.67, 7.44, 34.85], [3.33, 7.89, 34.43], [3.56, 9.52, 33.34], [1.59, 6.26, 32.35], [-0.63, 14.74, 44.55], [4.9, 7.51, 43.17], [2.73, 4.05, 42.27], [3.82, 6.62, 41.96], [-2.44, 13.29, 40.74], [2.12, 5.32, 39.69], [-1.35, 14.19, 39.45], [4.92, 7.53, 38.31], [2.68, 4.03, 37.21], [3.9, 6.62, 36.96], [-2.47, 13.32, 35.86], [2.14, 5.23, 34.7], [-1.17, 14.03, 34.47], [5.0, 7.39, 33.38], [2.74, 3.82, 32.18], [1.69, 3.26, 44.55], [1.02, 4.38, 43.17], [5.06, 9.27, 42.27], [-0.06, 3.49, 41.96], [-0.11, 1.81, 40.74], [4.45, 10.54, 39.69], [0.97, 2.7, 39.45], [1.04, 4.4, 38.31], [4.99, 9.23, 37.23], [-0.11, 3.5, 36.86], [-0.13, 1.72, 35.86], [4.45, 10.55, 34.63], [0.9, 2.64, 34.4], [1.13, 4.35, 33.38], [5.45, 9.09, 32.3], [0.92, 12.66, 44.55], [0.25, 13.78, 43.17], [-1.92, 10.31, 42.27], [-0.83, 12.89, 41.96], [-0.89, 11.21, 40.74], [-2.53, 11.59, 39.69], [0.2, 12.1, 39.45], [0.27, 13.8, 38.31], [-1.97, 10.26, 37.23], [-0.8, 12.83, 36.89], [-0.87, 11.04, 35.87], [-2.54, 11.54, 34.77], [0.05, 11.71, 34.16], [0.7, 13.48, 33.89], [-2.98, 9.59, 31.83], [-2.96, 9.52, 44.55], [-3.63, 10.65, 43.17], [0.41, 15.53, 42.27], [-4.71, 9.76, 41.96], [-4.76, 8.07, 40.74], [6.0, 8.45, 39.69], [-3.67, 8.97, 39.45], [-3.61, 10.66, 38.31], [0.37, 15.54, 37.27], [-4.69, 9.84, 36.98], [-4.84, 8.2, 35.92], [5.96, 8.38, 34.82], [-3.8, 8.94, 34.34], [-3.64, 10.73, 33.48], [-4.38, 6.24, 32.44], [2.47, 10.57, 44.55], [1.8, 11.69, 43.17], [-0.37, 8.23, 42.27], [0.72, 10.8, 41.96], [0.66, 9.12, 40.74], [-0.98, 9.5, 39.69], [1.75, 10.01, 39.45], [1.82, 11.71, 38.31], [-0.42, 8.22, 37.22], [0.78, 10.82, 36.94], [0.62, 9.17, 35.85], [-1.05, 9.38, 34.75], [1.79, 9.92, 34.26], [1.4, 11.18, 32.83], [-0.32, 8.51, 32.4], [-1.41, 7.44, 44.55], [-2.08, 8.56, 43.17], [1.96, 13.45, 42.27], [-3.16, 7.67, 41.96], [-3.21, 5.98, 40.74], [1.35, 14.72, 39.69], [-2.12, 6.88, 39.45], [-2.06, 8.57, 38.31], [1.91, 13.4, 37.25], [-3.18, 7.67, 36.94], [-3.17, 5.86, 35.93], [-4.77, 6.5, 34.98], [-2.17, 6.92, 34.59], [-2.09, 8.51, 33.41], [0.24, 10.9, 31.41], [0.14, 5.35, 44.55], [-0.53, 6.47, 43.17], [3.51, 11.36, 42.27], [-1.61, 5.58, 41.96], [-1.66, 3.9, 40.74], [2.9, 12.63, 39.69], [-0.57, 4.79, 39.45], [-0.51, 6.49, 38.31], [3.42, 11.32, 37.16], [-1.56, 5.56, 36.96], [-1.79, 3.94, 35.77], [2.68, 12.72, 34.61], [-0.61, 4.8, 34.33], [-0.54, 6.65, 33.55], [3.1, 10.44, 31.29]], "relaxed_positions_A": [[-2.47, 10.57, 7.05], [-0.18, 10.54, 6.65], [-3.12, 12.5, 8.0], [-0.0, 0.41, 8.04], [-0.04, 11.57, 8.53], [3.13, 7.54, 8.67], [-0.05, 13.3, 8.7], [-3.06, 9.28, 8.54], [1.4, 4.17, 9.01], [-4.5, 8.38, 9.01], [-1.46, 12.52, 9.11], [-1.66, 8.35, 9.11], [0.97, 2.71, 9.95], [2.12, 6.89, 9.91], [0.94, 5.65, 9.92], [-4.06, 9.82, 9.95], [-0.96, 14.0, 9.99], [-2.13, 9.81, 10.02], [-0.97, 11.06, 10.03], [4.06, 6.88, 9.98], [1.43, 4.19, 10.83], [-4.54, 8.35, 10.82], [-1.39, 12.54, 10.92], [-1.72, 8.33, 10.91], [0.03, 5.11, 11.38], [-3.13, 9.25, 11.38], [0.03, 3.27, 11.38], [3.06, 7.42, 11.37], [-3.08, 12.53, 11.91], [-0.02, 8.35, 11.91], [0.39, 6.11, 13.09], [2.71, 6.42, 13.09], [0.39, 2.24, 13.09], [-3.49, 10.29, 13.09], [-0.02, 8.35, 14.29], [-3.08, 12.53, 14.29], [3.08, 7.43, 14.81], [0.02, 3.25, 14.81], [-3.12, 9.28, 14.81], [0.02, 5.1, 14.81], [-1.71, 8.35, 15.29], [-1.39, 12.53, 15.29], [-4.52, 8.35, 15.36], [1.42, 4.18, 15.36], [4.06, 6.89, 16.21], [-0.96, 11.07, 16.21], [-2.14, 9.82, 16.21], [-0.96, 13.99, 16.21], [-4.06, 9.82, 16.25], [0.96, 5.64, 16.25], [2.14, 6.89, 16.25], [0.96, 2.71, 16.25], [-1.68, 8.35, 17.1], [-1.42, 12.53, 17.1], [-4.49, 8.35, 17.16], [1.39, 4.18, 17.16], [-3.08, 9.28, 17.64], [-0.02, 13.45, 17.64], [3.12, 7.43, 17.64], [-0.02, 11.6, 17.64], [-6.18, 8.35, 18.17], [3.08, 4.18, 18.17], [-2.71, 10.29, 19.36], [-0.39, 10.59, 19.36], [3.49, 6.42, 19.36], [-0.39, 14.46, 19.36], [3.08, 4.18, 20.56], [-6.18, 8.35, 20.56], [-0.02, 11.6, 21.08], [3.12, 7.43, 21.08], [-0.02, 13.45, 21.08], [-3.08, 9.28, 21.08], [1.39, 4.18, 21.56], [-4.49, 8.35, 21.56], [-1.42, 12.53, 21.63], [-1.68, 8.35, 21.63], [0.96, 2.71, 22.48], [2.14, 6.89, 22.48], [0.96, 5.64, 22.48], [-4.06, 9.82, 22.48], [-0.96, 13.99, 22.52], [-2.14, 9.82, 22.52], [-0.96, 11.07, 22.52], [4.06, 6.89, 22.52], [1.42, 4.18, 23.37], [-4.52, 8.35, 23.37], [-1.39, 12.53, 23.43], [-1.71, 8.35, 23.43], [0.02, 5.1, 23.91], [-3.12, 9.28, 23.91], [0.02, 3.25, 23.91], [3.08, 7.43, 23.91], [-3.08, 12.53, 24.44], [-0.02, 8.35, 24.44], [0.39, 6.11, 25.63], [2.71, 6.42, 25.63], [0.39, 2.24, 25.63], [-3.49, 10.29, 25.63], [-0.05, 8.34, 26.85], [-3.06, 12.55, 26.83], [3.07, 7.4, 27.41], [0.05, 3.26, 27.28], [-3.13, 9.26, 27.42], [0.03, 5.1, 27.33], [-1.73, 8.35, 27.9], [-1.39, 12.57, 27.89], [-4.54, 8.34, 28.01], [1.44, 4.16, 27.85], [4.08, 6.96, 28.87], [-0.97, 11.07, 28.74], [-2.16, 9.82, 28.83], [-0.94, 14.01, 28.84], [-4.03, 9.79, 28.88], [0.97, 5.61, 28.78], [2.11, 6.93, 28.88], [1.01, 2.67, 28.7], [4.51, 8.54, 29.65], [-1.38, 12.5, 29.71], [-4.53, 8.36, 29.88], [1.44, 4.09, 29.62], [-3.05, 9.17, 30.4], [0.08, 13.37, 30.19], [3.11, 7.66, 30.26], [0.03, 11.54, 30.12], [-0.04, 8.8, 30.76], [3.11, 4.4, 30.7], [3.22, 6.48, 31.82], [0.33, 14.47, 31.8], [3.73, 10.57, 7.05], [-0.18, 2.19, 6.65], [3.08, 12.5, 8.0], [-0.0, 8.76, 8.04], [-0.04, 3.22, 8.53], [-3.07, 7.54, 8.67], [-0.05, 4.95, 8.7], [3.14, 9.28, 8.54], [1.4, 12.52, 9.01], [1.7, 8.38, 9.01], [-1.46, 4.17, 9.11], [4.54, 8.35, 9.11], [0.97, 11.06, 9.95], [-4.08, 6.89, 9.91], [0.94, 14.0, 9.92], [2.14, 9.82, 9.95], [-0.96, 5.65, 9.99], [4.07, 9.81, 10.02], [-0.97, 2.71, 10.03], [-2.14, 6.88, 9.98], [1.43, 12.54, 10.83], [1.66, 8.35, 10.82], [-1.39, 4.18, 10.92], [4.48, 8.33, 10.91], [0.03, 13.46, 11.38], [3.07, 9.25, 11.38], [0.03, 11.63, 11.38], [-3.14, 7.42, 11.37], [-3.08, 4.18, 11.91], [6.18, 8.35, 11.91], [0.39, 14.46, 13.09], [-3.49, 6.42, 13.09], [0.39, 10.59, 13.09], [2.71, 10.29, 13.09], [6.18, 8.35, 14.29], [-3.08, 4.18, 14.29], [-3.12, 7.43, 14.81], [0.02, 11.6, 14.81], [3.08, 9.28, 14.81], [0.02, 13.45, 14.81], [4.49, 8.35, 15.29], [-1.39, 4.18, 15.29], [1.68, 8.35, 15.36], [1.42, 12.53, 15.36], [-2.14, 6.89, 16.21], [-0.96, 2.71, 16.21], [4.06, 9.82, 16.21], [-0.96, 5.64, 16.21], [2.14, 9.82, 16.25], [0.96, 13.99, 16.25], [-4.06, 6.89, 16.25], [0.96, 11.07, 16.25], [4.52, 8.35, 17.1], [-1.42, 4.18, 17.1], [1.71, 8.35, 17.16], [1.39, 12.53, 17.16], [3.12, 9.28, 17.64], [-0.02, 5.1, 17.64], [-3.08, 7.43, 17.64], [-0.02, 3.25, 17.64], [0.02, 8.35, 18.17], [3.08, 12.53, 18.17], [3.49, 10.29, 19.36], [-0.39, 2.24, 19.36], [-2.71, 6.42, 19.36], [-0.39, 6.11, 19.36], [3.08, 12.53, 20.56], [0.02, 8.35, 20.56], [-0.02, 3.25, 21.08], [-3.08, 7.43, 21.08], [-0.02, 5.1, 21.08], [3.12, 9.28, 21.08], [1.39, 12.53, 21.56], [1.71, 8.35, 21.56], [-1.42, 4.18, 21.63], [4.52, 8.35, 21.63], [0.96, 11.07, 22.48], [-4.06, 6.89, 22.48], [0.96, 13.99, 22.48], [2.14, 9.82, 22.48], [-0.96, 5.64, 22.52], [4.06, 9.82, 22.52], [-0.96, 2.71, 22.52], [-2.14, 6.89, 22.52], [1.42, 12.53, 23.37], [1.68, 8.35, 23.37], [-1.39, 4.18, 23.43], [4.49, 8.35, 23.43], [0.02, 13.45, 23.91], [3.08, 9.28, 23.91], [0.02, 11.6, 23.91], [-3.12, 7.43, 23.91], [-3.08, 4.18, 24.44], [6.18, 8.35, 24.44], [0.39, 14.46, 25.63], [-3.49, 6.42, 25.63], [0.39, 10.59, 25.63], [2.71, 10.29, 25.63], [6.18, 8.34, 26.87], [-3.08, 4.18, 26.8], [-3.14, 7.42, 27.42], [-0.02, 11.64, 27.32], [3.04, 9.24, 27.31], [0.01, 13.49, 27.38], [4.46, 8.36, 27.85], [-1.37, 4.15, 27.76], [1.65, 8.34, 27.91], [1.41, 12.54, 27.85], [-2.13, 6.87, 28.79], [-0.95, 2.67, 28.59], [4.0, 9.86, 28.63], [-0.99, 5.57, 28.73], [2.09, 9.84, 28.69], [1.0, 13.96, 28.81], [-4.07, 6.88, 28.87], [0.94, 11.07, 28.68], [-1.66, 8.36, 29.7], [-1.42, 4.01, 29.55], [1.66, 8.46, 29.73], [1.45, 12.46, 29.64], [3.07, 9.46, 30.12], [-0.03, 4.89, 30.02], [-3.03, 7.37, 30.25], [-0.01, 3.02, 30.07], [-0.2, 0.9, 30.81], [3.17, 12.25, 30.66], [-2.74, 6.03, 31.79], [0.11, 5.46, 31.75], [3.99, 8.53, 44.62], [3.33, 9.65, 43.23], [1.16, 6.19, 42.33], [2.24, 8.76, 42.02], [2.19, 7.08, 40.81], [0.55, 7.46, 39.76], [3.28, 7.97, 39.52], [3.34, 9.67, 38.38], [1.15, 6.14, 37.28], [2.27, 8.74, 36.96], [2.34, 6.99, 35.89], [0.67, 7.49, 34.93], [3.36, 8.01, 34.39], [3.48, 9.67, 33.37], [1.5, 6.26, 32.44], [-0.66, 14.79, 44.62], [4.88, 7.56, 43.23], [2.71, 4.1, 42.33], [3.79, 6.67, 42.02], [-2.46, 13.34, 40.81], [2.1, 5.37, 39.76], [-1.37, 14.23, 39.52], [4.89, 7.58, 38.38], [2.65, 4.07, 37.29], [3.9, 6.67, 37.03], [-2.49, 13.33, 35.98], [2.23, 5.37, 34.72], [-1.07, 13.98, 34.63], [5.12, 7.13, 33.47], [2.72, 3.77, 32.22], [1.67, 3.31, 44.62], [1.0, 4.43, 43.23], [5.03, 9.32, 42.33], [-0.08, 3.54, 42.02], [-0.13, 1.86, 40.81], [4.43, 10.59, 39.76], [0.95, 2.75, 39.52], [1.02, 4.45, 38.38], [4.95, 9.26, 37.28], [-0.12, 3.52, 36.94], [-0.16, 1.72, 35.91], [4.42, 10.67, 34.67], [0.9, 2.62, 34.49], [1.16, 4.32, 33.6], [5.22, 9.05, 32.37], [0.89, 12.7, 44.62], [0.23, 13.83, 43.23], [-1.94, 10.36, 42.33], [-0.86, 12.94, 42.02], [-0.91, 11.25, 40.81], [-2.55, 11.63, 39.76], [0.18, 12.15, 39.52], [0.24, 13.84, 38.38], [-1.98, 10.31, 37.29], [-0.83, 12.86, 36.98], [-0.89, 11.08, 35.89], [-2.59, 11.54, 34.86], [-0.04, 11.65, 34.1], [0.78, 13.37, 33.94], [-2.96, 9.56, 31.86], [-2.98, 9.57, 44.62], [-3.65, 10.69, 43.23], [0.39, 15.58, 42.33], [-4.73, 9.8, 42.02], [-4.78, 8.12, 40.81], [5.98, 8.5, 39.76], [-3.7, 9.01, 39.52], [-3.63, 10.71, 38.38], [0.34, 15.58, 37.33], [-4.73, 9.86, 37.04], [-4.88, 8.21, 35.96], [5.95, 8.42, 34.77], [-3.78, 8.94, 34.41], [-3.64, 10.69, 33.49], [-4.28, 6.22, 32.52], [2.44, 10.62, 44.62], [1.78, 11.74, 43.23], [-0.39, 8.27, 42.33], [0.69, 10.85, 42.02], [0.64, 9.17, 40.81], [-1.0, 9.55, 39.76], [1.73, 10.06, 39.52], [1.79, 11.76, 38.38], [-0.44, 8.27, 37.3], [0.75, 10.88, 37.0], [0.59, 9.2, 35.96], [-1.07, 9.4, 34.8], [1.78, 9.98, 34.43], [1.33, 10.88, 32.84], [-0.28, 8.38, 32.39], [-1.43, 7.48, 44.62], [-2.1, 8.61, 43.23], [1.94, 13.49, 42.33], [-3.18, 7.72, 42.02], [-3.23, 6.03, 40.81], [1.33, 14.77, 39.76], [-2.15, 6.93, 39.52], [-2.08, 8.62, 38.38], [1.9, 13.46, 37.34], [-3.19, 7.74, 37.01], [-3.17, 5.92, 36.01], [-4.77, 6.51, 35.04], [-2.14, 6.95, 34.65], [-2.1, 8.5, 33.47], [0.09, 10.53, 31.21], [0.12, 5.4, 44.62], [-0.55, 6.52, 43.23], [3.48, 11.41, 42.33], [-1.63, 5.63, 42.02], [-1.68, 3.95, 40.81], [2.88, 12.68, 39.76], [-0.6, 4.84, 39.52], [-0.53, 6.54, 38.38], [3.41, 11.37, 37.25], [-1.56, 5.62, 37.07], [-1.79, 4.01, 35.86], [2.72, 12.82, 34.71], [-0.53, 4.89, 34.55], [-0.51, 6.71, 33.61], [3.03, 10.49, 31.3]], "largest_force_eV_per_A": 0.066}, "notes_on_the_results": {"known_limit": "An outer plane is only partly filled on SiB₃(010) (which keeps Si₂ of a plane of Si₄). Such a face's bare levels may be far from a real surface's, and so may the line-up where the crystals hardly bond. The crystals have begun to react or mix, which the values include, where atoms have lost at least half of their shortest bonds to their own crystal and are bonded to the other: 1 Si of SiB₃ (from Si to O), 1 O of MoO₂ (from Mo to Si) and 1 O of MoO₂ (from Mo to B). Against measurements of liquid metals on crystals with a gap, this method's works of separation did worse than predicting no change. They are those of ideal, clean faces, and can be many times the measured ones, above all on diamond, SiC and nitrides. Our DFT code often warns that a k-mesh, which is shifted off Γ, lacks the crystal's symmetry. For 107 bulk crystals with that warning, the HSE06 gaps were within 0.1 eV of VASP's. Its effect on the slabs is untested.", "warnings": ["The slab of SiB₃ carries a field, by which its levels are put 0.36 eV higher at the interface than in its middle. The values are less sure for that.", "Alone, the slab of SiB₃ has states deep in its gap, as a face that isn't fully reconstructed does. Its bare levels, the dipole and the work may therefore be far from a real surface's.", "The joined cell has rearranged, moving an atom of O in MoO₂ by 3.6 Å, and another search could end elsewhere."]}, "run_times": ["structure search with the learned potential PET-MAD and D3 (376 atoms): 1,682 s on 16 vCPUs (AMD EPYC).", "r²SCAN+rVV10 potentials and edges of a bulk crystal in our DFT code (32 atoms): 14 s on 16 vCPUs (AMD EPYC).", "HSE06 band edges of a bulk crystal in our DFT code (32 atoms): 16 s on 16 vCPUs (Intel Xeon).", "r²SCAN+rVV10 relaxation of a slab in our DFT code, 4 runs (120 to 376 atoms): 184 to 3,876 s each on 16 vCPUs (AMD EPYC, Intel Xeon).", "r²SCAN+rVV10 single point of a slab in our DFT code (376 atoms): 364 s on 60 vCPUs (AMD EPYC).", "r²SCAN+rVV10 single point of a slab in our DFT code, 2 runs (120 to 256 atoms): 159 to 390 s each on 16 vCPUs (AMD EPYC)."]}